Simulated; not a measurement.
{"series": "Adsorption of HBr on bare Al₂O₃", "what_changes": "its form and face", "about": "These values are gathered from the members' own records, and the series may have further members that aren't given here. A pair of members is compared in the methods that have both. The methods disagree on it if two put it in opposite orders, each by more than any stated margin, and it's otherwise too close to tell if one is within that margin. Signs are counted likewise. A percentage is null where the mean size is within the margin. Agreement between methods doesn't show that they're right.", "quantities": [{"quantity": "adsorption energy, in eV", "methods_and_checks": ["Plane-wave PAW DFT, with one adsorbate in a periodic slab's cell. A learned potential proposed the poses, r²SCAN+rVV10 relaxed the best, and the other functionals took its lowest structure, which they relaxed again on metals and left as it was elsewhere, so another form may be lower in them. Each value is for the lowest structure found in which the adsorbate stays whole, counted from the clean slab and the free adsorbate, and is negative for binding. A member that reacted in every start, or in effect in its lowest structure, is missing. Reactions weren't searched for and no barrier was calculated, so a member with no remark on a lower product may be only metastable too. Members can also differ in their cell, as each one's coverage shows, and unlike surfaces in their slab's thickness and in how fully they're ended."], "members": [{"member": "bare α-Al₂O₃(1-102)", "note": "0.8 per nm²; Br bonded to the surface's Al at 2.72 Å; the search also met a lower product of a reaction, at -2.05 eV in r²SCAN+rVV10; its class is unchecked against measurements", "r²SCAN+rVV10": -0.59, "rev-vdW-DF2": -0.51, "RPBE-D3": -0.51, "HSE06-D3": -0.63, "ωB97M-V": -0.59}, {"member": "bare amorphous Al₂O₃", "note": "0.9 per nm²; Br partly bonded to the surface's Al at 2.97 Å, hydrogen-bonded; the search also met a lower product of a reaction, at -2.39 eV in r²SCAN+rVV10; its class is unchecked against measurements. ", "r²SCAN+rVV10": -0.59, "rev-vdW-DF2": -0.51, "RPBE-D3": -0.52, "HSE06-D3": -0.63, "ωB97M-V": -0.59}], "agreement": {"margin": 0.05, "all methods": {"on_each_member's_sign": {"agree": 2, "disagree": 0}, "on_each_pair's_order": {"agree": 0, "disagree": 0, "too_close_to_tell": 1}}, "rev-vdW-DF2 against r²SCAN+rVV10": {"on_each_member's_sign": {"agree": 2, "disagree": 0}, "on_each_pair's_order": {"agree": 0, "disagree": 0, "too_close_to_tell": 1}, "mean_difference": 0.08, "mean_absolute_difference_as_percent_of_the_mean_size": 13.6, "mean_absolute_difference_in_changes_between_members_as_percent_of_their_mean_size": null}, "RPBE-D3 against r²SCAN+rVV10": {"on_each_member's_sign": {"agree": 2, "disagree": 0}, "on_each_pair's_order": {"agree": 0, "disagree": 0, "too_close_to_tell": 1}, "mean_difference": 0.075, "mean_absolute_difference_as_percent_of_the_mean_size": 12.7, "mean_absolute_difference_in_changes_between_members_as_percent_of_their_mean_size": null}, "HSE06-D3 against r²SCAN+rVV10": {"on_each_member's_sign": {"agree": 2, "disagree": 0}, "on_each_pair's_order": {"agree": 0, "disagree": 0, "too_close_to_tell": 1}, "mean_difference": -0.04, "mean_absolute_difference_as_percent_of_the_mean_size": 6.8, "mean_absolute_difference_in_changes_between_members_as_percent_of_their_mean_size": null}, "ωB97M-V against r²SCAN+rVV10": {"on_each_member's_sign": {"agree": 2, "disagree": 0}, "on_each_pair's_order": {"agree": 0, "disagree": 0, "too_close_to_tell": 1}, "mean_difference": 0.0, "mean_absolute_difference_as_percent_of_the_mean_size": 0.0, "mean_absolute_difference_in_changes_between_members_as_percent_of_their_mean_size": null}}}]}